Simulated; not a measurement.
{"material": "F-43m CdTe(110) on Pnma LaFeO₃(100)", "family": "junctions of semiconductors and insulators", "design": {"substrate": "LaFeO3", "film": "CdTe", "fit": 1}, "method": "One abrupt interface between two stoichiometric slabs in vacuum, at 0 K, with the film strained to the substrate. Indices are on the axes of each space group's standard setting. Each crystal was relaxed beforehand in r²SCAN+rVV10 in VASP. The learned potential PET-MAD ranked its faces and endings, and with D3 chose the arrangement, and but for magnetic metals and some other magnets set the film's thinning and inner displacements and each slab's far face, which DFT holds as they are. r²SCAN+rVV10 in our DFT code (PAW, 480 eV, dipole correction) relaxed up to 6 Å on each side of the interface, and the same atoms of each slab alone, for up to three pairs of endings. The values are those of the pair with the highest work of separation less the cost of its two cuts, which is the potential's less what the bare slabs gain in DFT. Band edges are those of the unstrained bulk crystals in HSE06, plus any spin–orbit shift from r²SCAN in VASP, lined up by the atoms' potentials in each slab's middle, and followed to the interface along any field there.", "check_against_measurements": {"summary": "The valence offsets were compared with published measurements on 103 pairs, whatever face was measured, and the conduction offsets on 40, many of them derived from measured gaps. They were 0.91 and 0.93 eV off (root mean square). Half of the valence offsets were within 0.38 eV, but 19 missed by over 1 eV, and the worst by 3.9 eV. Sorted afterwards, those with a face that is said to be made neutral by a partly filled plane, or with a warning of a field, did no better than predicting no change, and those with a gap of over 6 eV were about 1.2 eV off. The work and the dipole are unchecked. About a fifth of the library was added after this comparison: most of its magnets, ordered alloys and semimetals, every crystal of over 24 atoms, and those with Pr, Nd or a noble gas.", "properties": {"valence offset": {"bar": "missed, with a mean error in a change of 0.92 eV, against a bar of 0.35 and 1.76 for predicting no change", "least_change_taken_as_resolved": "0.95 eV"}, "conduction offset": {"bar": "missed, with a mean error in a change of 0.70 eV, against a bar of 0.35 and 1.42 for predicting no change", "least_change_taken_as_resolved": "0.95 eV"}}}, "known_limit": "Our DFT code often warns that a k-mesh, which is shifted off Γ, lacks the crystal's symmetry. For 107 bulk crystals with that warning, the HSE06 gaps were within 0.1 eV of VASP's. Its effect on the slabs is untested.", "warnings": ["HSE06 can miss a magnet's gap by over 1 eV. It makes those of iron(III)'s and chromium(III)'s oxides too wide, and those of manganese(II)'s compounds too narrow.", "Nothing tests how far the two crystals would react in time, or whether this interface could be grown. Other faces, endings or oxygen contents can give very different values."], "caution": "Some of these results are doubtful; see the notes after them.", "substrate": {"formula": "LaFeO3", "space_group": "Pnma", "lattice_lengths_A": [5.544, 7.82, 5.533], "face": "(100)", "cells_in_the_ending": 1, "outer_planes_before_relaxing": "O, O at 0.4 Å, LaFe₂O₂ at 1.5 Å, La at 1.7 Å (the cut goes through a plane of O₂, and leaves it partly filled, with O)", "on_the_relaxed_bare_face": "each element's outermost atom lies at a depth of 0.0 Å for O, 1.0 Å for Fe and 1.0 Å for La", "space_group_note": "The group is that without the spins. The cell was relaxed in a magnetic order of lower symmetry.", "hse06_gap_eV": 3.66, "r2scan_rvv10_gap_without_spin_orbit_coupling_eV": 1.7, "spin_orbit_coupling_included": false, "bare_ionisation_energy_eV": 6.64, "bare_electron_affinity_eV": 2.98}, "film": {"formula": "CdTe", "space_group": "F-43m", "lattice_lengths_A": [6.527, 6.527, 6.527], "face": "(110)", "cells_in_the_ending": 1, "outer_planes_before_relaxing": "CdTe, CdTe at 2.3 Å", "on_the_relaxed_bare_face": "each element's outermost atom lies at a depth of 0.0 Å for Te and 0.8 Å for Cd", "note": "The lattice lengths are the unstrained crystal's, and the bare levels the strained film's.", "hse06_gap_eV": 1.29, "r2scan_rvv10_gap_without_spin_orbit_coupling_eV": 1.17, "spin_orbit_coupling_included": true, "bare_ionisation_energy_eV": 5.4, "bare_electron_affinity_eV": 4.11}, "fit": "3 cells of CdTe(110) on 2 of LaFeO₃(100), with [1-1-2] along [010], in 86.5 Å² and 200 atoms; the film is strained by −2.1% and −2.2% in the plane and +2.3% along its normal", "values": {"valence_offset_eV": 1.61, "conduction_offset_eV": -0.76, "work_of_separation_J_per_m2": 0.59, "shortest_distance_across_A": 2.22, "interface_dipole_eV": 0.36, "alignment": "straddling (type I), with the lower conduction edge in CdTe and the higher valence edge in CdTe"}, "standard_errors": {}, "definitions": {"valence_offset_eV": "The film's valence edge less the substrate's.", "conduction_offset_eV": "The film's conduction edge less the substrate's.", "work_of_separation_J_per_m2": "The energy to part the interface into two relaxed slabs, with the film still strained.", "shortest_distance_across_A": "The shortest distance between an atom of the substrate and one of the film.", "interface_dipole_eV": "How far joining raises the film's levels against the substrate's, from where a common vacuum level puts them."}, "search": ["the learned potential PET-MAD, with D3's dispersion, relaxed 48 placings of 2 pairs of endings, and has a work of separation of 0.67 J/m² for this one", "LaFeO₃ ends, before relaxing and in one cell of its face, in O, O at 0.4 Å, LaFe₂O₂ at 1.5 Å, La at 1.7 Å (the cut goes through a plane of O₂, and leaves it partly filled, with O)", "CdTe ends, before relaxing and in one cell of its face, in CdTe, CdTe at 2.3 Å", "the potential has no spin, and was given Ga in place of Fe"], "other_endings": ["in the same DFT with LaFeO₃ ending in O₂, LaFe₂O₂ at 1.2 Å, La at 1.4 Å, O₂ at 2.4 Å, which ranks 0.17 J/m² behind: valence offset +1.49 eV, conduction offset −0.87 eV, dipole +0.35 eV and work of separation 0.42 J/m², with a bare ionisation energy of 6.54 eV for LaFeO₃ and Cd–O nearest across (its joined cell's furthest atom, of Cd, moved 0.97 Å)"], "bonding": "shortest distance across 2.22 Å (Cd–O, the film's atom first); contacts within 1.17 times their covalent radii and 0.7 Å of both atoms' shortest: Cd–O 3.5 per nm² at 2.22–2.30 Å, Te–Fe 2.3 per nm² at 2.99–3.10 Å, Te–La 3.5 per nm² at 3.31–3.63 Å", "magnetism": ["bulk LaFeO₃ is antiferromagnetic, with 4.0 µB on Fe, which came lowest from 4 collinear starts in VASP's r²SCAN before it was relaxed, by 93 meV for each magnetic atom; longer and non-collinear orders weren't tried, and the real crystal's may differ", "in our DFT code's spheres, which differ from VASP's, its magnetic atoms nearest the interface have 3.6 to 3.7 µB on Fe, against 3.6 µB on Fe at the bare face; inside the slab they have 3.7 to 3.8 µB on Fe", "LaFeO₃'s cells are counted as magnetic ones, and its slab's moments needn't cancel", "LaFeO₃'s edges leave out spin–orbit coupling", "with spins started as in the bulk, the joined cell has 0.0 µB, and its parts 0.0"], "moments_of_the_structures_atoms_bohr_magnetons": [-0.19, 0.19, -0.0, 0.01, 3.55, -3.55, -0.08, 0.0, -0.06, 0.06, 0.11, 0.06, -0.0, -0.02, -3.69, 3.69, -0.01, -0.0, -0.03, -0.02, 0.0, -0.03, -0.0, 0.0, 3.78, -3.73, 0.0, -0.0, -0.0, 0.01, 0.01, -0.0, -0.0, -0.0, -3.79, 3.78, -0.0, -0.0, 0.01, -0.01, -0.0, 0.01, 0.0, 0.0, 3.78, -3.73, 0.0, -0.0, 0.01, -0.01, -0.01, -0.02, -0.0, -0.01, -3.74, 3.7, -0.01, -0.0, 0.06, 0.08, -0.09, -0.0, 0.0, 0.02, 3.62, -3.62, 0.02, -0.0, 0.16, -0.14, -0.19, 0.19, -0.0, 0.01, 3.55, -3.55, -0.08, 0.0, -0.06, 0.06, 0.11, 0.06, -0.0, -0.02, -3.69, 3.69, -0.01, -0.0, -0.03, -0.02, 0.0, -0.03, -0.0, 0.0, 3.78, -3.73, 0.0, -0.0, -0.0, 0.01, 0.01, -0.0, -0.0, -0.0, -3.78, 3.78, -0.0, -0.0, 0.01, -0.0, -0.0, 0.0, -0.0, 0.0, 3.78, -3.75, 0.0, -0.0, 0.0, 0.01, -0.02, -0.01, 0.0, 0.0, -3.73, 3.72, -0.01, -0.0, 0.03, 0.04, -0.02, -0.01, 0.0, -0.04, 3.68, -3.58, 0.01, -0.0, 0.15, -0.21, 0.0, 0.0, -0.0, 0.0, 0.0, -0.0, 0.0, 0.0, 0.0, 0.0, -0.0, 0.0, 0.0, 0.0, -0.0, 0.0, 0.0, -0.0, 0.0, 0.01, -0.0, -0.0, -0.0, -0.0, -0.0, -0.0, -0.0, -0.0, -0.0, -0.0, 0.0, -0.0, -0.0, -0.0, 0.0, -0.0, -0.0, -0.0, 0.0, -0.03, 0.0, -0.0, -0.0, 0.0, 0.0, -0.0, 0.0, 0.0, 0.0, -0.0, 0.0, 0.0, 0.0, -0.0, 0.0, 0.0, 0.0, 0.0, -0.0, 0.02], "structure": {"cell_A": [[0.0, 7.82, 0.0], [-11.066, 0.0, 0.0], [0.0, 0.0, 56.0]], "symbols": "O O La O Fe Fe O La O O O O La O Fe Fe O La O O O O La O Fe Fe O La O O O O La O Fe Fe O La O O O O La O Fe Fe O La O O O O La O Fe Fe O La O O O O La O Fe Fe O La O O O O La O Fe Fe O La O O O O La O Fe Fe O La O O O O La O Fe Fe O La O O O O La O Fe Fe O La O O O O La O Fe Fe O La O O O O La O Fe Fe O La O O O O La O Fe Fe O La O O Cd Te Cd Te Cd Te Cd Te Cd Te Cd Te Cd Te Cd Te Cd Te Cd Te Cd Te Cd Te Cd Te Cd Te Cd Te Cd Te Cd Te Cd Te Cd Te Cd Te Cd Te Cd Te Cd Te Cd Te Cd Te Cd Te Cd Te Cd Te Cd Te Cd Te", "substrate_atoms": 140, "positions_from_the_learned_potential_A": [[-3.48, 3.88, 7.03], [-1.71, 0.02, 7.09], [-2.61, 5.77, 8.06], [-5.35, 1.99, 8.02], [-5.7, 0.06, 8.1], [-5.12, 3.87, 7.98], [-0.24, 5.62, 7.98], [-2.72, 1.89, 8.14], [-4.25, 4.09, 9.62], [-4.05, 7.56, 8.98], [-1.47, 3.63, 9.49], [-1.18, 0.18, 9.74], [-5.51, 5.83, 10.67], [-3.18, 1.88, 10.75], [-2.76, 0.0, 10.87], [-2.8, 3.85, 10.85], [-2.46, 5.88, 10.8], [-0.05, 2.04, 10.89], [-4.28, 4.21, 12.14], [-4.33, 7.5, 12.0], [-1.56, 3.6, 12.37], [-1.56, 0.31, 12.37], [-2.8, 5.86, 13.41], [-5.12, 1.95, 13.5], [-5.53, 0.0, 13.57], [-5.53, 3.91, 13.57], [-0.41, 5.86, 13.65], [-2.73, 1.95, 13.74], [-3.97, 4.22, 14.78], [-3.97, 7.51, 14.78], [-1.21, 3.6, 15.14], [-1.21, 0.31, 15.14], [-5.5, 5.86, 16.18], [-3.18, 1.95, 16.27], [-2.77, 0.0, 16.35], [-2.77, 3.91, 16.35], [-2.35, 5.86, 16.42], [-0.04, 1.95, 16.51], [-4.33, 4.22, 17.55], [-4.33, 7.51, 17.55], [-1.56, 3.6, 17.91], [-1.56, 0.31, 17.91], [-2.8, 5.86, 18.95], [-5.12, 1.95, 19.04], [-5.53, 0.0, 19.12], [-5.53, 3.91, 19.12], [-0.41, 5.86, 19.2], [-2.73, 1.95, 19.28], [-3.97, 4.22, 20.32], [-3.97, 7.51, 20.32], [-1.25, 3.62, 20.55], [-1.2, 0.28, 20.71], [-5.52, 5.79, 21.81], [-3.09, 1.97, 21.87], [-2.76, 7.8, 21.85], [-2.73, 3.97, 21.85], [-2.35, 5.9, 21.98], [-0.01, 1.97, 21.94], [-4.0, 4.16, 23.43], [-4.28, 7.57, 22.99], [-1.33, 3.65, 23.1], [-1.57, 0.28, 23.65], [-2.68, 5.96, 24.59], [-5.29, 1.97, 24.47], [-5.41, 7.79, 24.49], [-5.77, 3.92, 24.67], [-0.16, 5.93, 24.53], [-2.86, 2.1, 24.64], [-4.04, 7.62, 25.77], [-1.64, 3.96, 25.69], [-9.02, 3.88, 7.03], [-7.24, 0.02, 7.09], [-8.15, 5.77, 8.06], [-10.89, 1.99, 8.02], [-0.17, 0.06, 8.1], [-10.66, 3.87, 7.98], [-5.78, 5.62, 7.98], [-8.25, 1.89, 8.14], [-9.78, 4.09, 9.62], [-9.58, 7.56, 8.98], [-7.0, 3.63, 9.49], [-6.71, 0.18, 9.74], [-11.04, 5.83, 10.67], [-8.71, 1.88, 10.75], [-8.29, 0.0, 10.87], [-8.34, 3.85, 10.85], [-8.0, 5.88, 10.8], [-5.59, 2.04, 10.89], [-9.81, 4.21, 12.14], [-9.87, 7.5, 12.0], [-7.09, 3.6, 12.37], [-7.09, 0.31, 12.37], [-8.34, 5.86, 13.41], [-10.65, 1.95, 13.5], [0.0, 0.0, 13.57], [0.0, 3.91, 13.57], [-5.95, 5.86, 13.65], [-8.26, 1.95, 13.74], [-9.51, 4.22, 14.78], [-9.51, 7.51, 14.78], [-6.74, 3.6, 15.14], [-6.74, 0.31, 15.14], [-11.03, 5.86, 16.18], [-8.71, 1.95, 16.27], [-8.3, 0.0, 16.35], [-8.3, 3.91, 16.35], [-7.89, 5.86, 16.42], [-5.57, 1.95, 16.51], [-9.86, 4.22, 17.55], [-9.86, 7.51, 17.55], [-7.09, 3.6, 17.91], [-7.09, 0.31, 17.91], [-8.34, 5.86, 18.95], [-10.65, 1.95, 19.04], [0.0, 0.0, 19.12], [0.0, 3.91, 19.12], [-5.95, 5.86, 19.2], [-8.26, 1.95, 19.28], [-9.51, 4.22, 20.32], [-9.51, 7.51, 20.32], [-6.78, 3.6, 20.52], [-6.74, 0.28, 20.67], [-10.98, 5.86, 21.76], [-8.59, 1.99, 21.84], [-8.28, 7.8, 21.84], [-8.24, 3.97, 21.81], [-7.94, 5.9, 21.89], [-5.53, 1.95, 21.93], [-9.6, 4.17, 23.28], [-9.91, 7.7, 22.92], [-6.73, 3.74, 23.01], [-7.06, 0.2, 23.47], [-8.28, 5.9, 24.6], [-10.75, 2.11, 24.53], [-10.9, 0.07, 24.58], [-0.15, 3.98, 24.51], [-5.85, 5.88, 24.52], [-8.34, 2.06, 24.46], [-9.28, 0.09, 25.55], [-7.45, 3.81, 25.54], [-9.28, 4.61, 48.13], [-0.84, 4.81, 48.97], [-8.96, 1.16, 46.48], [-8.08, 6.3, 46.32], [-9.01, 5.0, 44.03], [-0.74, 4.95, 44.03], [-1.63, 3.7, 41.67], [-8.12, 6.25, 41.67], [-9.01, 5.0, 39.31], [-0.74, 4.95, 39.31], [-9.01, 1.09, 36.95], [-8.12, 6.25, 36.95], [-9.01, 5.0, 34.59], [-0.74, 4.95, 34.59], [-9.01, 1.09, 32.23], [-8.12, 6.25, 32.23], [-8.89, 4.86, 29.95], [-0.66, 4.87, 29.87], [-9.42, 0.5, 27.78], [-7.73, 6.18, 27.84], [-5.59, 2.01, 48.13], [-8.21, 2.21, 48.97], [-5.27, 6.37, 46.48], [-4.39, 3.7, 46.32], [-5.32, 2.39, 44.03], [-8.12, 2.34, 44.03], [-9.01, 1.09, 41.67], [-4.43, 3.64, 41.67], [-5.32, 2.39, 39.31], [-8.12, 2.34, 39.31], [-5.32, 6.3, 36.95], [-4.43, 3.64, 36.95], [-5.32, 2.39, 34.59], [-8.12, 2.34, 34.59], [-5.32, 6.3, 32.23], [-4.43, 3.64, 32.23], [-5.42, 2.56, 29.76], [-8.21, 2.19, 29.76], [-4.94, 6.64, 27.54], [-4.48, 3.81, 27.37], [-1.9, 7.22, 48.13], [-4.53, 7.42, 48.97], [-1.58, 3.76, 46.48], [-0.7, 1.09, 46.32], [-1.63, 7.61, 44.03], [-4.43, 7.55, 44.03], [-5.32, 6.3, 41.67], [-0.74, 1.04, 41.67], [-1.63, 7.61, 39.31], [-4.43, 7.55, 39.31], [-1.63, 3.7, 36.95], [-0.74, 1.04, 36.95], [-1.63, 7.61, 34.59], [-4.43, 7.55, 34.59], [-1.63, 3.7, 32.23], [-0.74, 1.04, 32.23], [-1.65, 7.49, 29.96], [-4.4, 7.76, 30.02], [-1.71, 3.37, 27.81], [-1.1, 0.63, 27.36]], "relaxed_positions_A": [[-3.48, 3.88, 7.03], [-1.71, 0.02, 7.09], [-2.61, 5.77, 8.06], [-5.35, 1.99, 8.02], [-5.7, 0.06, 8.1], [-5.12, 3.87, 7.98], [-0.24, 5.62, 7.98], [-2.72, 1.89, 8.14], [-4.25, 4.09, 9.62], [-4.05, 7.56, 8.98], [-1.47, 3.63, 9.49], [-1.18, 0.18, 9.74], [-5.51, 5.83, 10.67], [-3.18, 1.88, 10.75], [-2.76, 0.0, 10.87], [-2.8, 3.85, 10.85], [-2.46, 5.88, 10.8], [-0.05, 2.04, 10.89], [-4.28, 4.21, 12.14], [-4.33, 7.5, 12.0], [-1.56, 3.6, 12.37], [-1.56, 0.31, 12.37], [-2.8, 5.86, 13.41], [-5.12, 1.95, 13.5], [-5.53, 0.0, 13.57], [-5.53, 3.91, 13.57], [-0.41, 5.86, 13.65], [-2.73, 1.95, 13.74], [-3.97, 4.22, 14.78], [-3.97, 7.51, 14.78], [-1.21, 3.6, 15.14], [-1.21, 0.31, 15.14], [-5.5, 5.86, 16.18], [-3.18, 1.95, 16.27], [-2.77, 0.0, 16.35], [-2.77, 3.91, 16.35], [-2.35, 5.86, 16.42], [-0.04, 1.95, 16.51], [-4.33, 4.22, 17.55], [-4.33, 7.51, 17.55], [-1.56, 3.6, 17.91], [-1.56, 0.31, 17.91], [-2.8, 5.86, 18.95], [-5.12, 1.95, 19.04], [-5.53, 0.0, 19.12], [-5.53, 3.91, 19.12], [-0.41, 5.86, 19.2], [-2.73, 1.95, 19.28], [-3.97, 4.22, 20.32], [-3.97, 7.51, 20.32], [-1.26, 3.59, 20.58], [-1.19, 0.3, 20.72], [-5.51, 5.79, 21.83], [-3.12, 1.97, 21.87], [-2.75, 7.81, 21.88], [-2.74, 3.96, 21.87], [-2.33, 5.9, 21.98], [-0.01, 1.96, 21.97], [-3.99, 4.17, 23.45], [-4.32, 7.56, 23.0], [-1.3, 3.68, 23.12], [-1.63, 0.3, 23.65], [-2.68, 5.95, 24.6], [-5.29, 1.96, 24.49], [-5.42, 7.78, 24.53], [-5.77, 3.92, 24.73], [-0.17, 5.94, 24.55], [-2.87, 2.09, 24.66], [-3.99, 7.6, 25.78], [-1.68, 3.96, 25.69], [-9.02, 3.88, 7.03], [-7.24, 0.02, 7.09], [-8.15, 5.77, 8.06], [-10.89, 1.99, 8.02], [-0.17, 0.06, 8.1], [-10.66, 3.87, 7.98], [-5.78, 5.62, 7.98], [-8.25, 1.89, 8.14], [-9.78, 4.09, 9.62], [-9.58, 7.56, 8.98], [-7.0, 3.63, 9.49], [-6.71, 0.18, 9.74], [-11.04, 5.83, 10.67], [-8.71, 1.88, 10.75], [-8.29, 0.0, 10.87], [-8.34, 3.85, 10.85], [-8.0, 5.88, 10.8], [-5.59, 2.04, 10.89], [-9.81, 4.21, 12.14], [-9.87, 7.5, 12.0], [-7.09, 3.6, 12.37], [-7.09, 0.31, 12.37], [-8.34, 5.86, 13.41], [-10.65, 1.95, 13.5], [0.0, 0.0, 13.57], [0.0, 3.91, 13.57], [-5.95, 5.86, 13.65], [-8.26, 1.95, 13.74], [-9.51, 4.22, 14.78], [-9.51, 7.51, 14.78], [-6.74, 3.6, 15.14], [-6.74, 0.31, 15.14], [-11.03, 5.86, 16.18], [-8.71, 1.95, 16.27], [-8.3, 0.0, 16.35], [-8.3, 3.91, 16.35], [-7.89, 5.86, 16.42], [-5.57, 1.95, 16.51], [-9.86, 4.22, 17.55], [-9.86, 7.51, 17.55], [-7.09, 3.6, 17.91], [-7.09, 0.31, 17.91], [-8.34, 5.86, 18.95], [-10.65, 1.95, 19.04], [0.0, 0.0, 19.12], [0.0, 3.91, 19.12], [-5.95, 5.86, 19.2], [-8.26, 1.95, 19.28], [-9.51, 4.22, 20.32], [-9.51, 7.51, 20.32], [-6.79, 3.57, 20.54], [-6.74, 0.31, 20.68], [-10.99, 5.85, 21.78], [-8.64, 1.98, 21.85], [-8.28, 7.8, 21.86], [-8.24, 3.96, 21.84], [-7.91, 5.89, 21.9], [-5.53, 1.94, 21.95], [-9.59, 4.19, 23.31], [-9.93, 7.67, 22.95], [-6.73, 3.73, 23.04], [-7.1, 0.21, 23.49], [-8.29, 5.92, 24.6], [-10.77, 2.08, 24.52], [-10.91, 0.06, 24.63], [-0.14, 3.97, 24.56], [-5.85, 5.88, 24.54], [-8.34, 2.05, 24.47], [-9.23, 0.12, 25.56], [-7.46, 3.82, 25.55], [-9.28, 4.62, 48.16], [-0.83, 4.82, 49.0], [-8.95, 1.16, 46.51], [-8.07, 6.31, 46.35], [-9.0, 5.0, 44.06], [-0.74, 4.95, 44.06], [-1.63, 3.7, 41.7], [-8.12, 6.26, 41.7], [-9.0, 5.0, 39.34], [-0.74, 4.95, 39.34], [-9.0, 1.1, 36.98], [-8.12, 6.26, 36.98], [-9.0, 5.0, 34.62], [-0.74, 4.95, 34.62], [-9.0, 1.1, 32.26], [-8.12, 6.26, 32.26], [-8.89, 4.86, 29.98], [-0.65, 4.88, 29.9], [-9.4, 0.5, 27.82], [-7.73, 6.16, 27.85], [-5.59, 2.01, 48.16], [-8.21, 2.21, 49.0], [-5.26, 6.37, 46.51], [-4.39, 3.7, 46.35], [-5.32, 2.4, 44.06], [-8.12, 2.35, 44.06], [-9.0, 1.1, 41.7], [-4.43, 3.65, 41.7], [-5.32, 2.4, 39.34], [-8.12, 2.35, 39.34], [-5.32, 6.31, 36.98], [-4.43, 3.65, 36.98], [-5.32, 2.4, 34.62], [-8.12, 2.35, 34.62], [-5.32, 6.31, 32.26], [-4.43, 3.65, 32.26], [-5.42, 2.58, 29.81], [-8.2, 2.2, 29.79], [-4.92, 6.63, 27.57], [-4.49, 3.8, 27.43], [-1.9, 7.23, 48.16], [-4.52, 7.43, 49.0], [-1.57, 3.77, 46.51], [-0.7, 1.1, 46.35], [-1.63, 7.61, 44.06], [-4.43, 7.56, 44.06], [-5.32, 6.31, 41.7], [-0.74, 1.04, 41.7], [-1.63, 7.61, 39.34], [-4.43, 7.56, 39.34], [-1.63, 3.7, 36.98], [-0.74, 1.04, 36.98], [-1.63, 7.61, 34.62], [-4.43, 7.56, 34.62], [-1.63, 3.7, 32.26], [-0.74, 1.04, 32.26], [-1.64, 7.5, 29.99], [-4.39, 7.76, 30.04], [-1.73, 3.39, 27.84], [-1.07, 0.66, 27.41]], "largest_force_eV_per_A": 0.04}, "notes_on_the_results": {"warnings": ["LaFeO₃'s bare levels, and so the dipole, are those of its partly filled plane, and may be far from a real surface's. So may the line-up, where the crystals hardly bond."]}, "run_times": ["structure search with the learned potential PET-MAD and D3 (200 atoms): 315 s on 16 vCPUs (Intel Xeon).", "r²SCAN+rVV10 potentials and edges of a bulk crystal in our DFT code, 2 runs (2 to 20 atoms): 4 to 11 s each on 16 vCPUs (AMD EPYC).", "HSE06 band edges of a bulk crystal in our DFT code, 2 runs (2 to 20 atoms): 9 to 29 s each on 16 vCPUs (AMD EPYC).", "r²SCAN+rVV10 relaxation of a slab in our DFT code, 5 runs (60 to 200 atoms): 47 to 3,542 s each on 16 vCPUs (Intel Xeon).", "r²SCAN+rVV10 single point of a slab in our DFT code, 2 runs (200 atoms): 688 to 928 s each on 60 vCPUs (Intel Xeon).", "r²SCAN+rVV10 single point of a slab in our DFT code, 3 runs (60 to 140 atoms): 70 to 308 s each on 16 vCPUs (Intel Xeon)."]}